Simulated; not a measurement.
{"series": "Wet etching by water, helped by NH₃, with 3 further water molecules: MO₂(OH)–OMO₂OH", "what_changes": "the element M", "about": "These values are gathered from the members' own records, and the series may have further members that aren't given here. A pair of members is compared in the methods that have both. The methods disagree on it if two put it in opposite orders, each by more than any stated margin, and it's otherwise too close to tell if one is within that margin. Signs are counted likewise. A percentage is null where the mean size is within the margin. Agreement between methods doesn't show that they're right.", "quantities": [{"quantity": "the free-energy barrier at 25 °C, in kJ/mol, as the largest rise from the separate reactants, their complex or an intermediate", "methods_and_checks": ["Each cluster is a free molecule, whose name gives the bond that breaks after a dash, or as atoms 1 and 2 of its SMILES, and one step's rate isn't a film's etch rate. The functionals' values are def2-TZVPD single points by PySCF 2.15.1, in SMD water unless another continuum is named, on B3LYP-D4's structures, which a learned potential proposed, and with B3LYP-D4's vibrations. Any CCSD(T) is Psi4 1.11's DLPNO, with MP2's correction to the basis limit and ωB97M-V's solvation. The separate reactants are the cluster alone, and the etchant with its waters, each at 1 mol/L but for water, which is pure. Every method's barrier is along the path whose top is the lowest found by ωB97M-V, though it may start from a minimum beside that path, and every method's highest free energy is on that same path, which needn't be the lowest by the other methods. These calculations missed their check against measurements. ωB97M-V's barriers are 13 kJ/mol (17%) off on average for molecules in water, and order 49 of 53 clearly different pairs rightly, but its differences are about as far off as the measured ones are large. Against films' etch rates it's 27 kJ/mol (30%) off for Si, Ge and their compounds, and 44 (54%) too low for metals' oxides. It orders only 24 of 35 clear pairs of films rightly, and wrongly makes nitride faster than silica in dilute HF, and Ge slower than Si in H₂O₂.", "A metal starts with at most four neighbours here, fewer than it has in many solids, and so may react far more easily than its film. Its levels include its uptake of water, which is taken to be fast, so they aren't like for like with a nonmetal's. It can take up only the case's own few waters, which it shares with any second metal, so it may still have too few.", "Water's own path also runs in such a bath, so a barrier above water's doesn't mean that this etchant slows the step."], "members": [{"member": "MoO₂(OH)–OMoO₂OH", "note": "Hydrolysis.", "ωB97M-V": 32.1, "PBE0-D3(BJ)": 43.9, "r²SCAN-D4": 32.9, "LC-ωPBE-D3(BJ)": 36.3, "ωB97M-V in C-PCM": 29.1}, {"member": "WO₂(OH)–OWO₂OH", "note": "Hydrolysis. Its record lists a doubt.", "ωB97M-V": 44.1, "PBE0-D3(BJ)": 50.2, "r²SCAN-D4": 43.2, "LC-ωPBE-D3(BJ)": 44.7, "ωB97M-V in C-PCM": 41.3}], "agreement": {"margin": 4.0, "all methods": {"on_each_member's_sign": {"agree": 2, "disagree": 0}, "on_each_pair's_order": {"agree": 1, "disagree": 0}}, "PBE0-D3(BJ) against ωB97M-V": {"on_each_member's_sign": {"agree": 2, "disagree": 0}, "on_each_pair's_order": {"agree": 1, "disagree": 0}, "mean_difference": 8.95, "mean_absolute_difference_as_percent_of_the_mean_size": 23.5, "mean_absolute_difference_in_changes_between_members_as_percent_of_their_mean_size": 47.5}, "r²SCAN-D4 against ωB97M-V": {"on_each_member's_sign": {"agree": 2, "disagree": 0}, "on_each_pair's_order": {"agree": 1, "disagree": 0}, "mean_difference": -0.05, "mean_absolute_difference_as_percent_of_the_mean_size": 2.2, "mean_absolute_difference_in_changes_between_members_as_percent_of_their_mean_size": 14.2}, "LC-ωPBE-D3(BJ) against ωB97M-V": {"on_each_member's_sign": {"agree": 2, "disagree": 0}, "on_each_pair's_order": {"agree": 1, "disagree": 0}, "mean_difference": 2.4, "mean_absolute_difference_as_percent_of_the_mean_size": 6.3, "mean_absolute_difference_in_changes_between_members_as_percent_of_their_mean_size": 30.0}, "ωB97M-V in C-PCM against ωB97M-V": {"on_each_member's_sign": {"agree": 2, "disagree": 0}, "on_each_pair's_order": {"agree": 1, "disagree": 0}, "mean_difference": -2.9, "mean_absolute_difference_as_percent_of_the_mean_size": 7.6, "mean_absolute_difference_in_changes_between_members_as_percent_of_their_mean_size": 1.7}}}, {"quantity": "the path's highest free energy above the separate reactants at 25 °C, in kJ/mol", "methods_and_checks": ["Each cluster is a free molecule, whose name gives the bond that breaks after a dash, or as atoms 1 and 2 of its SMILES, and one step's rate isn't a film's etch rate. The functionals' values are def2-TZVPD single points by PySCF 2.15.1, in SMD water unless another continuum is named, on B3LYP-D4's structures, which a learned potential proposed, and with B3LYP-D4's vibrations. Any CCSD(T) is Psi4 1.11's DLPNO, with MP2's correction to the basis limit and ωB97M-V's solvation. The separate reactants are the cluster alone, and the etchant with its waters, each at 1 mol/L but for water, which is pure. Every method's barrier is along the path whose top is the lowest found by ωB97M-V, though it may start from a minimum beside that path, and every method's highest free energy is on that same path, which needn't be the lowest by the other methods. These calculations missed their check against measurements. ωB97M-V's barriers are 13 kJ/mol (17%) off on average for molecules in water, and order 49 of 53 clearly different pairs rightly, but its differences are about as far off as the measured ones are large. Against films' etch rates it's 27 kJ/mol (30%) off for Si, Ge and their compounds, and 44 (54%) too low for metals' oxides. It orders only 24 of 35 clear pairs of films rightly, and wrongly makes nitride faster than silica in dilute HF, and Ge slower than Si in H₂O₂.", "A metal starts with at most four neighbours here, fewer than it has in many solids, and so may react far more easily than its film. Its levels include its uptake of water, which is taken to be fast, so they aren't like for like with a nonmetal's. It can take up only the case's own few waters, which it shares with any second metal, so it may still have too few.", "Water's own path also runs in such a bath, so a barrier above water's doesn't mean that this etchant slows the step."], "members": [{"member": "MoO₂(OH)–OMoO₂OH", "ωB97M-V": -21.1, "PBE0-D3(BJ)": -37.1, "r²SCAN-D4": -50.6, "LC-ωPBE-D3(BJ)": -26.6, "ωB97M-V in C-PCM": -34.0}, {"member": "WO₂(OH)–OWO₂OH", "ωB97M-V": -37.8, "PBE0-D3(BJ)": -33.1, "r²SCAN-D4": -51.7, "LC-ωPBE-D3(BJ)": -42.9, "ωB97M-V in C-PCM": -70.3}], "agreement": {"margin": 4.0, "all methods": {"on_each_member's_sign": {"agree": 2, "disagree": 0}, "on_each_pair's_order": {"agree": 0, "disagree": 0, "too_close_to_tell": 1}}, "PBE0-D3(BJ) against ωB97M-V": {"on_each_member's_sign": {"agree": 2, "disagree": 0}, "on_each_pair's_order": {"agree": 0, "disagree": 0, "too_close_to_tell": 1}, "mean_difference": -5.65, "mean_absolute_difference_as_percent_of_the_mean_size": 35.1, "mean_absolute_difference_in_changes_between_members_as_percent_of_their_mean_size": 124.0}, "r²SCAN-D4 against ωB97M-V": {"on_each_member's_sign": {"agree": 2, "disagree": 0}, "on_each_pair's_order": {"agree": 0, "disagree": 0, "too_close_to_tell": 1}, "mean_difference": -21.7, "mean_absolute_difference_as_percent_of_the_mean_size": 73.7, "mean_absolute_difference_in_changes_between_members_as_percent_of_their_mean_size": 93.4}, "LC-ωPBE-D3(BJ) against ωB97M-V": {"on_each_member's_sign": {"agree": 2, "disagree": 0}, "on_each_pair's_order": {"agree": 1, "disagree": 0}, "mean_difference": -5.3, "mean_absolute_difference_as_percent_of_the_mean_size": 18.0, "mean_absolute_difference_in_changes_between_members_as_percent_of_their_mean_size": 2.4}, "ωB97M-V in C-PCM against ωB97M-V": {"on_each_member's_sign": {"agree": 2, "disagree": 0}, "on_each_pair's_order": {"agree": 1, "disagree": 0}, "mean_difference": -22.7, "mean_absolute_difference_as_percent_of_the_mean_size": 77.1, "mean_absolute_difference_in_changes_between_members_as_percent_of_their_mean_size": 117.4}}}]}